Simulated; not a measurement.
{"formula": "LaH2At", "space_group": "Pmmn", "property": "Bader charges", "method": {"name": "r²SCAN, with Bader's analysis of the density", "program": "our DFT code", "known_error": "In our tests on over 100 crystals, our DFT code's and VASP's mean charges of an element differed by 0.01 e in the median, and by about 0.3 e at most, in perchlorates, where our DFT code's match a calculation with all the electrons."}, "notes": ["A Bader charge is not an oxidation state: in a salt it's usually smaller, and in an alloy it also counts how the atoms share the space.", "Our own script averages the atoms' charges, and gives any maximum of the density on a bond between two like atoms of a non-metal or metalloid to those atoms.", "The values leave out spin–orbit coupling.", "The remaining notes are on the crystal's structure and ground state.", "Nearly all the compounds of At from which the hull is built are copies of like elements' compounds, so a missing competing phase is likelier than usual.", "Spin–orbit coupling, left out unless a result names it, is strong in At. In our r²SCAN tests it raised four astatides' formation energies by 0.2 eV per At atom, lowered KAtF₄'s by as much, and narrowed the astatides' gaps by up to 0.9 eV.", "The gap in r²SCAN is typically 20 to 30% too narrow, by our tests.", "With spin–orbit coupling a gap in r²SCAN is usually too narrow, so it needn't be nearer the real one than the gap without."], "values": {"mean_charges_e": {"La": 1.85, "H": -0.63, "At": -0.6}, "mean_basin_volumes_Å3": {"La": 21.5, "H": 8.6, "At": 41.2}}, "structure": {"origin_choice": 2, "cell": {"a": 4.115, "b": 6.48, "c": 5.988}, "sites": [["La", "2a", 0.25, 0.25, 0.1123], ["H", "4e", 0.25, 0.5591, 0.9108], ["At", "2b", 0.25, 0.75, 0.3927]], "relaxed_in": "r²SCAN", "starting_structure": "a guess, made by putting other elements into another crystal's structure, with its cell estimated from like compounds, by learned potentials and a fit to DFT's volumes"}, "ground_state": {"method": "r²SCAN", "program": "our DFT code", "energy_above_hull_meV_per_atom": 24, "magnetic_order": "none"}, "run_times": {"this_property": ["Our DFT code, r²SCAN single point with Bader charges (8 atoms, 250 k-points): 23 s on 4 vCPUs (Intel Xeon)."]}}